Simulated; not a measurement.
{"step": "CH3CH2CH2C* → CH3CH2CHC* + H*", "face": "θ-CuAl₂(001)", "method": "r²SCAN+rVV10 single points in two plane-wave PAW programs, our DFT code and VASP 6.6.1 (at 600 eV, mostly on its GW or hard potentials, with real-space projectors and from a rough start in RPBE), on a saddle and the minima on its two sides, as rev-vdW-DF2 made them from a learned potential's path. They share the slab of 88 atoms, the k-mesh and the smearing. Both values are without spin, so that they can be compared. rev-vdW-DF2 found no moment at the saddle, though r²SCAN may have a lower, magnetic state. The minima needn't be the lowest states of the reactants and products, and a star marks what is adsorbed. This tests the programs, and says nothing of the functional's own error.", "bonded": {"before": "C to 3 Al", "top": "C to 3 Al; H to 1 Al", "after": "C to 3 Al; C to 1 Al; H to 1 Al"}, "top_above_the_minimum_before_it_eV": {"our DFT code": 1.245, "VASP": 1.236, "difference": "0.009 eV, 0.7% of their mean size"}, "top_above_the_minimum_after_it_eV": {"our DFT code": 0.574, "VASP": 0.567, "difference": "0.007 eV, 1.2% of their mean size"}, "run_times": ["r²SCAN+rVV10 single point on a slab in our DFT code, with a search for lower electronic states, 3 runs (99 atoms): 160 to 224 s each on 16 vCPUs (AMD EPYC)."]}